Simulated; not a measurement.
{"material": "P-42₁c Pd₄S(100) on P-4m2 InGaP₂(112) [zincblende (110)]", "family": "metals on semiconductors and insulators", "design": {"substrate": "InGaP2", "film": "Pd4S", "fit": 1}, "method": "One abrupt interface between two stoichiometric slabs in vacuum, at 0 K, with the film strained to the substrate. Indices are on the axes of each space group's standard setting. Each crystal was relaxed beforehand in r²SCAN+rVV10 in VASP. The learned potential PET-MAD ranked its faces and endings, and with D3 chose the arrangement, and but for magnetic metals and some other magnets set the film's thinning and inner displacements and each slab's far face, which DFT holds as they are. r²SCAN+rVV10 in our DFT code (PAW, 480 eV, dipole correction) relaxed up to 6 Å on each side of the interface, and the same atoms of each slab alone, for up to three pairs of endings. The values are those of the pair with the highest work of separation less the cost of its two cuts, which is the potential's less what the bare slabs gain in DFT. Band edges are those of the unstrained bulk crystals in HSE06, plus any spin–orbit shift from r²SCAN in VASP, lined up by the atoms' potentials in each slab's middle, and followed to the interface along any field there.", "check_against_measurements": {"summary": "The barriers were compared with published measurements on 249 pairs, whatever face was measured and with a pair's two barriers related by its measured gap, and were 0.45 eV off for electrons and 0.53 for holes (root mean square), with the largest misses on wide gaps. Their differences between two substrates under one metal beat predicting none, though for electrons only narrowly without the gaps of over 5 eV, but those between two metals on one substrate didn't: they were 0.44 eV off against 0.38, though 70% of those measured at 0.2 eV or more had the right sign. The works were compared with those of 62 pairs, mostly from liquid drops on ceramics or glass and then raised by 28% (the median by which the solid metals' calculated surface energies exceed their liquids' measured surface tensions), and were 0.76 J/m² too high on average, most of all on nitrides, SiC and diamond, and their differences were worse than predicting none (1.04 against 0.54 J/m²). The dipole is unchecked. Where two metals' barriers were calculated to differ by 0.65 eV or more, the measured difference was typically a third of that, so a ranking of metals is the calculation's, and may not hold in real contacts. The 25 electron barriers that were calculated at 0.6 eV or less, with 1.5 eV or more for holes, were 0.5 eV too low on average. About a fifth of the library was added after this comparison: most of its magnets, ordered alloys and semimetals, every crystal of over 24 atoms, and those with Pr, Nd or a noble gas. Eleven electron barriers with those metals, seven of them Cr's, were then 0.77 eV off, or 0.43 without Cr on BN, which was 2.2 eV too low. Three more were stopped unfinished.", "properties": {"electron barrier": {"bar": "missed, with an error in a change of substrate of 0.63 eV, against a bar of 0.40 and 1.31 for predicting no change", "least_change_taken_as_resolved": "0.65 eV"}, "hole barrier": {"bar": "missed, with an error in a change of substrate of 0.80 eV, against a bar of 0.40 and 1.71 for predicting no change", "least_change_taken_as_resolved": "0.8 eV"}}, "failed": {"a barrier's change between two metals on one substrate": "an error of 0.44 eV, against a bar of 0.40 and 0.38 for predicting no change", "work of separation": "an error in a change of 1.04 J/m², against a bar of 0.45 and 0.54 for predicting no change"}}, "known_limit": "Against measurements of liquid metals on crystals with a gap, this method's works of separation did worse than predicting no change. They are those of ideal, clean faces, and can be many times the measured ones, above all on diamond, SiC and nitrides.", "warnings": ["InGaP₂ is a small ordered cell, which stands for a crystal whose mixed atoms are usually disordered. Its gap and band edges may differ from a random one's by a few tenths of an eV.", "Nothing tests how far the two crystals would react in time, or whether this interface could be grown. Other faces, endings or oxygen contents can give very different values."], "caution": "Some of these results are doubtful; see the notes after them.", "substrate": {"formula": "InGaP2", "space_group": "P-4m2", "lattice_lengths_A": [3.985, 3.985, 5.709], "face": "(112)", "cells_in_the_ending": 1, "outer_planes_before_relaxing": "InGaP₂, InGaP₂ at 2.1 Å", "on_the_relaxed_bare_face": "each element's outermost atom lies at a depth of 0.0 Å for P, 0.7 Å for In and 0.8 Å for Ga", "hse06_gap_eV": 1.78, "r2scan_rvv10_gap_without_spin_orbit_coupling_eV": 1.39, "spin_orbit_coupling_included": true, "bare_ionisation_energy_eV": 5.57, "bare_electron_affinity_eV": 3.79}, "film": {"formula": "Pd4S", "space_group": "P-42_1c", "lattice_lengths_A": [5.136, 5.136, 5.599], "face": "(100)", "cells_in_the_ending": 1, "outer_planes_before_relaxing": "Pd, Pd₂ at 0.5 Å, Pd at 1.1 Å, S at 1.8 Å", "on_the_relaxed_bare_face": "each element's outermost atom lies at a depth of 0.0 Å for Pd and 1.0 Å for S", "note": "The lattice lengths are the unstrained crystal's, and the bare levels the strained film's.", "bare_work_function_eV": 5.03}, "fit": "3 cells of Pd₄S(100) on 2 of InGaP₂(112), with [001] along [1-10], in 90.4 Å² and 163 atoms; the film is strained by +4.1% and +0.6% in the plane and −2.3% along its normal", "values": {"electron_barrier_eV": 0.77, "hole_barrier_eV": 1.01, "work_of_separation_J_per_m2": 2.68, "shortest_distance_across_A": 2.24, "interface_dipole_eV": 0.47}, "standard_errors": {}, "definitions": {"electron_barrier_eV": "The substrate's conduction edge less the Fermi level.", "hole_barrier_eV": "The Fermi level less the substrate's valence edge.", "work_of_separation_J_per_m2": "The energy to part the interface into two relaxed slabs, with the film still strained.", "shortest_distance_across_A": "The shortest distance between an atom of the substrate and one of the film.", "interface_dipole_eV": "How far joining raises the film's levels against the substrate's, from where a common vacuum level puts them."}, "search": ["the learned potential PET-MAD, with D3's dispersion, relaxed 64 placings of 2 pairs of endings, and has a work of separation of 2.55 J/m² for this one", "InGaP₂ ends, before relaxing and in one cell of its face, in InGaP₂, InGaP₂ at 2.1 Å", "Pd₄S ends, before relaxing and in one cell of its face, in Pd, Pd₂ at 0.5 Å, Pd at 1.1 Å, S at 1.8 Å", "InGaP₂'s indices are on its ordered cell's axes, and its (112) is the (110) face of its parent zincblende"], "other_endings": ["in the same DFT with Pd₄S ending in S, Pd at 0.8 Å, Pd₂ at 1.3 Å, Pd at 1.8 Å, which ranks 1.32 J/m² behind: electron barrier 1.12 eV, hole barrier 0.66 eV, dipole +0.62 eV and work of separation 1.35 J/m², with a bare work function of 5.53 eV for Pd₄S and Pd–P nearest across (its joined cell's furthest atom, of Pd, moved 0.85 Å; less sure, for a slab that may have changed form)"], "bonding": "shortest distance across 2.24 Å (Pd–P, the film's atom first); contacts within 1.17 times their covalent radii and 0.7 Å of both atoms' shortest: Pd–P 16.6 per nm² at 2.24–2.51 Å, Pd–Ga 6.6 per nm² at 2.40–2.52 Å, Pd–In 7.7 per nm² at 2.62–2.84 Å", "structure": {"cell_A": [[5.635, 0.0, 0.0], [0.0, 16.044, 0.0], [0.0, 0.0, 48.0]], "symbols": "P In Ga P P In Ga P P In Ga P P In Ga P P In Ga P P In Ga P P In Ga P P In Ga P P In Ga P P In Ga P P In Ga P P In Ga P P In Ga P P In Ga P P In Ga P P In Ga P P In Ga P P In Ga P P In Ga P P In Ga P P In Ga P P In Ga P S Pd Pd Pd Pd S Pd Pd Pd Pd S Pd Pd Pd Pd S Pd Pd Pd Pd S Pd Pd Pd Pd S Pd Pd Pd Pd S Pd Pd Pd Pd S Pd Pd Pd Pd S Pd Pd Pd Pd S Pd Pd Pd Pd S Pd Pd Pd Pd S Pd Pd Pd Pd S Pd Pd Pd Pd S Pd Pd Pd Pd S Pd Pd Pd Pd", "substrate_atoms": 88, "positions_from_the_learned_potential_A": [[4.18, 1.66, 7.29], [5.26, 3.82, 7.95], [5.23, 7.75, 8.02], [3.95, 5.89, 7.44], [1.4, 7.71, 9.51], [2.82, 1.78, 9.46], [2.81, 5.79, 9.54], [1.41, 3.87, 9.68], [4.22, 5.73, 11.49], [5.62, 7.84, 11.61], [5.62, 3.8, 11.61], [4.18, 1.89, 11.64], [1.41, 3.74, 13.5], [2.82, 5.83, 13.59], [2.82, 1.82, 13.59], [1.41, 7.92, 13.67], [4.23, 1.76, 15.51], [-0.0, 3.85, 15.59], [-0.0, 7.86, 15.59], [4.23, 5.95, 15.68], [1.41, 7.8, 17.51], [2.82, 1.87, 17.6], [2.82, 5.89, 17.6], [1.41, 3.97, 17.68], [4.23, 5.83, 19.52], [-0.0, 7.92, 19.6], [-0.0, 3.91, 19.6], [4.23, 1.99, 19.69], [1.41, 3.85, 21.52], [2.82, 5.94, 21.61], [2.82, 1.93, 21.61], [1.41, 0.01, 21.69], [4.16, 1.85, 23.59], [5.59, 3.91, 23.57], [0.0, 7.94, 23.58], [4.24, 6.04, 23.69], [1.41, 7.87, 25.48], [2.83, 1.94, 25.79], [2.84, 5.97, 25.6], [1.43, 4.06, 25.58], [3.99, 5.62, 27.7], [0.26, 15.47, 27.72], [0.43, 4.35, 27.66], [3.45, 2.11, 28.31], [4.18, 9.68, 7.29], [5.26, 11.84, 7.95], [5.23, 15.77, 8.02], [3.95, 13.91, 7.44], [1.4, 15.73, 9.51], [2.82, 9.8, 9.46], [2.81, 13.81, 9.54], [1.41, 11.9, 9.68], [4.22, 13.75, 11.49], [5.62, 15.86, 11.61], [5.62, 11.82, 11.61], [4.18, 9.91, 11.64], [1.41, 11.76, 13.5], [2.82, 13.86, 13.59], [2.82, 9.84, 13.59], [1.41, 15.95, 13.67], [4.23, 9.78, 15.51], [-0.0, 11.88, 15.59], [-0.0, 15.89, 15.59], [4.23, 13.97, 15.68], [1.41, 15.83, 17.51], [2.82, 9.9, 17.6], [2.82, 13.91, 17.6], [1.41, 11.99, 17.68], [4.23, 13.85, 19.52], [-0.0, 15.94, 19.6], [-0.0, 11.93, 19.6], [4.23, 10.01, 19.69], [1.41, 11.87, 21.52], [2.82, 13.96, 21.61], [2.82, 9.95, 21.61], [1.41, 8.03, 21.69], [4.28, 9.88, 23.51], [0.01, 11.99, 23.6], [5.6, 16.02, 23.56], [4.25, 14.08, 23.72], [1.31, 15.93, 25.48], [2.95, 9.89, 25.62], [2.81, 14.09, 25.58], [1.58, 12.06, 25.56], [3.39, 14.18, 27.94], [0.74, 8.17, 27.86], [0.56, 12.1, 27.63], [3.53, 9.86, 28.12], [1.95, 6.98, 40.71], [3.76, 8.07, 39.71], [0.99, 8.79, 39.6], [0.18, 6.12, 39.44], [2.96, 5.41, 39.33], [4.81, 4.3, 38.43], [2.37, 7.55, 37.51], [5.15, 7.65, 37.13], [0.99, 4.88, 36.93], [3.71, 5.12, 36.61], [1.3, 6.84, 35.69], [3.32, 8.26, 35.03], [0.51, 8.69, 34.63], [5.09, 6.01, 34.47], [2.33, 5.53, 34.16], [4.21, 4.14, 33.26], [2.36, 8.14, 32.5], [5.09, 7.66, 32.09], [0.44, 4.85, 31.85], [3.3, 5.52, 31.55], [1.32, 6.76, 31.02], [2.73, 8.2, 29.68], [5.06, 9.48, 29.73], [5.05, 6.6, 29.49], [2.09, 5.65, 28.97], [1.95, 12.33, 40.71], [3.76, 13.42, 39.71], [0.99, 14.13, 39.6], [0.18, 11.47, 39.44], [2.96, 10.76, 39.33], [4.81, 9.65, 38.43], [2.37, 12.9, 37.51], [5.15, 13.0, 37.13], [0.99, 10.23, 36.93], [3.71, 10.47, 36.61], [1.3, 12.19, 35.69], [3.32, 13.61, 35.03], [0.51, 14.04, 34.63], [5.09, 11.36, 34.47], [2.37, 10.9, 34.18], [4.2, 9.49, 33.3], [2.46, 13.56, 32.37], [5.13, 12.93, 32.11], [0.52, 10.2, 32.1], [3.36, 10.8, 31.52], [1.35, 12.05, 31.14], [4.68, 14.47, 29.86], [1.64, 13.57, 29.35], [4.09, 12.04, 28.76], [1.71, 10.7, 29.24], [1.95, 1.63, 40.71], [3.76, 2.72, 39.71], [0.99, 3.44, 39.6], [0.18, 0.77, 39.44], [2.96, 0.06, 39.33], [4.81, 15.0, 38.43], [2.37, 2.2, 37.51], [5.15, 2.3, 37.13], [0.99, 15.57, 36.93], [3.71, 15.82, 36.61], [1.3, 1.49, 35.69], [3.32, 2.92, 35.03], [0.51, 3.34, 34.63], [5.09, 0.66, 34.47], [2.34, 0.18, 34.21], [4.25, 14.81, 33.32], [2.42, 2.87, 32.37], [5.18, 2.31, 32.1], [0.5, 15.52, 32.01], [3.37, 0.18, 31.68], [1.42, 1.3, 31.05], [4.4, 3.84, 29.48], [1.61, 3.05, 29.46], [5.14, 1.16, 29.55], [2.51, 0.13, 29.02]], "relaxed_positions_A": [[4.18, 1.66, 7.29], [5.26, 3.82, 7.95], [5.23, 7.75, 8.02], [3.95, 5.89, 7.44], [1.4, 7.71, 9.51], [2.82, 1.78, 9.46], [2.81, 5.79, 9.54], [1.41, 3.87, 9.68], [4.22, 5.73, 11.49], [5.62, 7.84, 11.61], [5.62, 3.8, 11.61], [4.18, 1.89, 11.64], [1.41, 3.74, 13.5], [2.82, 5.83, 13.59], [2.82, 1.82, 13.59], [1.41, 7.92, 13.67], [4.23, 1.76, 15.51], [0.0, 3.85, 15.59], [0.0, 7.86, 15.59], [4.23, 5.95, 15.68], [1.41, 7.8, 17.51], [2.82, 1.87, 17.6], [2.82, 5.89, 17.6], [1.41, 3.97, 17.68], [4.23, 5.83, 19.52], [0.0, 7.92, 19.6], [0.0, 3.91, 19.6], [4.23, 1.99, 19.69], [1.41, 3.85, 21.52], [2.82, 5.94, 21.61], [2.82, 1.93, 21.61], [1.41, 0.01, 21.69], [4.16, 1.84, 23.59], [5.6, 3.91, 23.58], [-0.0, 7.96, 23.59], [4.25, 6.04, 23.68], [1.41, 7.88, 25.49], [2.84, 1.94, 25.79], [2.85, 5.97, 25.59], [1.46, 4.05, 25.59], [4.0, 5.61, 27.67], [0.26, 15.5, 27.76], [0.49, 4.36, 27.69], [3.5, 2.07, 28.28], [4.18, 9.68, 7.29], [5.26, 11.84, 7.95], [5.23, 15.77, 8.02], [3.95, 13.91, 7.44], [1.4, 15.73, 9.51], [2.82, 9.8, 9.46], [2.81, 13.81, 9.54], [1.41, 11.9, 9.68], [4.22, 13.75, 11.49], [5.62, 15.86, 11.61], [5.62, 11.82, 11.61], [4.18, 9.91, 11.64], [1.41, 11.76, 13.5], [2.82, 13.86, 13.59], [2.82, 9.84, 13.59], [1.41, 15.95, 13.67], [4.23, 9.78, 15.51], [0.0, 11.88, 15.59], [0.0, 15.89, 15.59], [4.23, 13.97, 15.68], [1.41, 15.83, 17.51], [2.82, 9.9, 17.6], [2.82, 13.91, 17.6], [1.41, 11.99, 17.68], [4.23, 13.85, 19.52], [0.0, 15.94, 19.6], [0.0, 11.93, 19.6], [4.23, 10.01, 19.69], [1.41, 11.87, 21.52], [2.82, 13.96, 21.61], [2.82, 9.95, 21.61], [1.41, 8.03, 21.69], [4.27, 9.88, 23.51], [0.02, 11.98, 23.61], [5.6, 16.01, 23.57], [4.25, 14.08, 23.71], [1.31, 15.93, 25.5], [2.96, 9.88, 25.66], [2.82, 14.1, 25.61], [1.6, 12.07, 25.57], [3.4, 14.15, 27.98], [0.74, 8.13, 27.88], [0.55, 12.11, 27.63], [3.54, 9.86, 28.15], [1.93, 6.99, 40.74], [3.74, 8.08, 39.74], [0.97, 8.8, 39.63], [0.17, 6.13, 39.47], [2.95, 5.42, 39.36], [4.8, 4.31, 38.46], [2.35, 7.56, 37.54], [5.13, 7.66, 37.16], [0.97, 4.89, 36.96], [3.69, 5.13, 36.64], [1.28, 6.85, 35.72], [3.3, 8.28, 35.06], [0.49, 8.7, 34.66], [5.07, 6.02, 34.5], [2.29, 5.53, 34.18], [4.21, 4.15, 33.3], [2.3, 8.12, 32.56], [5.05, 7.65, 32.11], [0.43, 4.85, 31.87], [3.29, 5.49, 31.56], [1.28, 6.76, 31.03], [2.67, 8.25, 29.76], [5.07, 9.44, 29.74], [4.99, 6.59, 29.5], [2.13, 5.69, 29.01], [1.93, 12.34, 40.74], [3.74, 13.43, 39.74], [0.97, 14.15, 39.63], [0.17, 11.48, 39.47], [2.95, 10.77, 39.36], [4.8, 9.66, 38.46], [2.35, 12.91, 37.54], [5.13, 13.01, 37.16], [0.97, 10.24, 36.96], [3.69, 10.48, 36.64], [1.28, 12.2, 35.72], [3.3, 13.62, 35.06], [0.49, 14.05, 34.66], [5.07, 11.37, 34.5], [2.34, 10.91, 34.2], [4.19, 9.48, 33.34], [2.42, 13.58, 32.42], [5.11, 12.93, 32.12], [0.48, 10.21, 32.11], [3.33, 10.78, 31.54], [1.36, 12.06, 31.17], [4.66, 14.48, 29.9], [1.61, 13.59, 29.37], [4.12, 12.02, 28.85], [1.69, 10.71, 29.25], [1.93, 1.64, 40.74], [3.74, 2.73, 39.74], [0.97, 3.45, 39.63], [0.17, 0.79, 39.47], [2.95, 0.08, 39.36], [4.8, 15.01, 38.46], [2.35, 2.21, 37.54], [5.13, 2.32, 37.16], [0.97, 15.59, 36.96], [3.69, 15.83, 36.64], [1.28, 1.5, 35.72], [3.3, 2.93, 35.06], [0.49, 3.35, 34.66], [5.07, 0.67, 34.5], [2.3, 0.18, 34.24], [4.24, 14.82, 33.36], [2.38, 2.89, 32.41], [5.16, 2.3, 32.15], [0.49, 15.53, 32.02], [3.35, 0.19, 31.72], [1.41, 1.32, 31.07], [4.41, 3.85, 29.42], [1.68, 3.05, 29.47], [5.16, 1.2, 29.58], [2.5, 0.13, 29.08]], "largest_force_eV_per_A": 0.017}, "notes_on_the_results": {"warnings": ["The joined cell has rearranged, moving an atom of Pd in Pd₄S by 1.6 Å, and another search could end elsewhere.", "The crystals have begun to react or mix, and the values include that. These atoms have lost at least half of their shortest bonds to their own crystal, and are bonded to the other: 2 P of InGaP₂ (from Ga to Pd), 1 In of InGaP₂ (from P to Pd), 1 Ga of InGaP₂ (from P to Pd) and 2 Pd of Pd₄S (from S to P).", "In the joined cell, through much of the slab of Pd₄S, some distances between neighbours have changed by about 0.5 Å beyond any strain, so it may no longer have the structure that is named."]}, "run_times": ["structure search with the learned potential PET-MAD and D3 (163 atoms): 444 s on 16 vCPUs (Intel Xeon).", "r²SCAN+rVV10 potentials and edges of a bulk crystal in our DFT code (4 atoms): 5 s on 16 vCPUs (AMD EPYC).", "HSE06 band edges of a bulk crystal in our DFT code (4 atoms): 8 s on 16 vCPUs (AMD EPYC).", "r²SCAN+rVV10 relaxation of a slab in our DFT code, 5 runs (75 to 163 atoms): 149 to 1,299 s each on 16 vCPUs (Intel Xeon).", "r²SCAN+rVV10 single point of a slab in our DFT code, 5 runs (75 to 163 atoms): 127 to 725 s each on 16 vCPUs (Intel Xeon)."]}